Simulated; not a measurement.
{"series": "Reactions of SiH2I2 in the gas: insertion at Si–H", "what_changes": "the other molecule", "about": "These values are gathered from the members' own records, and the series may have further members that aren't given here. A pair of members is compared in the methods that have both. The methods disagree on it if two put it in opposite orders, each by more than any stated margin, and it's otherwise too close to tell if one is within that margin. Signs are counted likewise. A percentage is null where the mean size is within the margin. Agreement between methods doesn't show that they're right.", "quantities": [{"quantity": "the reaction's enthalpy at 298 K, in kJ/mol", "methods_and_checks": ["Single points in def2-TZVPD in PySCF, on ωB97X-D3(BJ) structures (or in a few cases ωB97X-V's) that the learned potential OrbMol-v2 proposed, with harmonic thermal terms. Each is one reaction of free molecules in the gas, which was listed by rule, and the pair may react faster in another way. Against measurements on small molecules, ωB97M-V missed three of our five marks. Its reaction enthalpies are off by 7 kJ/mol on average (8%) in 27 cases with no transition metal, which passed, and by 20 (24%) in 14 with one, which missed. Its 16 rates of abstraction are off threefold on average, which passed. Its 12 other rates are off twentyfold, and their changes between like cases by 106%, which missed. The worst are its only two of transition metals: Ti(NMe2)4 with NH3 is ten million times too slow, for no known reason, and Fe(CO)4 with H2, which changes spin, 20,000 times too fast. Its 20 activation energies are off by 7 kJ/mol (42%), which missed. In that order CCSD(T), which lacks that Ti case, is off by 6%, 16%, elevenfold, eightfold and 21%. Four more cases have no calculated rate. Nearly all the rates are of silanes and germanes, and none is of Mo, W, Ru, Rh or Ir, nor of an exchange between centres, a silylation, an addition to an oxo or a transfer of O."], "members": [{"member": "SiH2I2 + GeH2 → GeH3SiHI2", "note": "Its own record has doubts.", "ωB97M-V": -173.6, "PW6B95-D3(BJ)": -180.2, "PBE0-D3(BJ)": -197.7, "r²SCAN-D4": -199.6}, {"member": "SiH2I2 + SiCl2 → SiHCl2SiHI2", "note": "Its own record has doubts.", "ωB97M-V": -131.0, "PW6B95-D3(BJ)": -143.5, "PBE0-D3(BJ)": -160.4, "r²SCAN-D4": -157.7}, {"member": "SiH2I2 + SiF2 → SiHF2SiHI2", "note": "Its own record has doubts.", "ωB97M-V": -108.3, "PW6B95-D3(BJ)": -125.4, "PBE0-D3(BJ)": -141.3, "r²SCAN-D4": -144.2}, {"member": "SiH2I2 + SiH2 → SiH3SiHI2", "note": "Its own record has doubts.", "ωB97M-V": -226.9, "PW6B95-D3(BJ)": -242.7, "PBE0-D3(BJ)": -256.5, "r²SCAN-D4": -258.7}, {"member": "SiH2I2 + SiHCl → SiH2ClSiHI2", "note": "Its own record has doubts.", "ωB97M-V": -182.4, "PW6B95-D3(BJ)": -196.1, "PBE0-D3(BJ)": -211.7, "r²SCAN-D4": -211.8}], "agreement": {"margin": 4.0, "all methods": {"on_each_member's_sign": {"agree": 5, "disagree": 0}, "on_each_pair's_order": {"agree": 10, "disagree": 0}}, "PW6B95-D3(BJ) against ωB97M-V": {"on_each_member's_sign": {"agree": 5, "disagree": 0}, "on_each_pair's_order": {"agree": 10, "disagree": 0}, "mean_difference": -13.1, "mean_absolute_difference_as_percent_of_the_mean_size": 8.0, "mean_absolute_difference_in_changes_between_members_as_percent_of_their_mean_size": 8.4}, "PBE0-D3(BJ) against ωB97M-V": {"on_each_member's_sign": {"agree": 5, "disagree": 0}, "on_each_pair's_order": {"agree": 10, "disagree": 0}, "mean_difference": -29.1, "mean_absolute_difference_as_percent_of_the_mean_size": 17.7, "mean_absolute_difference_in_changes_between_members_as_percent_of_their_mean_size": 6.3}, "r²SCAN-D4 against ωB97M-V": {"on_each_member's_sign": {"agree": 5, "disagree": 0}, "on_each_pair's_order": {"agree": 10, "disagree": 0}, "mean_difference": -30.0, "mean_absolute_difference_as_percent_of_the_mean_size": 18.2, "mean_absolute_difference_in_changes_between_members_as_percent_of_their_mean_size": 8.6}}}, {"quantity": "the enthalpy of the fastest path's highest saddle over the free reactants at 298 K, in kJ/mol", "methods_and_checks": ["Single points in def2-TZVPD in PySCF, on ωB97X-D3(BJ) structures (or in a few cases ωB97X-V's) that the learned potential OrbMol-v2 proposed, with harmonic thermal terms. Each is one reaction of free molecules in the gas, which was listed by rule, and the pair may react faster in another way. Against measurements on small molecules, ωB97M-V missed three of our five marks. Its reaction enthalpies are off by 7 kJ/mol on average (8%) in 27 cases with no transition metal, which passed, and by 20 (24%) in 14 with one, which missed. Its 16 rates of abstraction are off threefold on average, which passed. Its 12 other rates are off twentyfold, and their changes between like cases by 106%, which missed. The worst are its only two of transition metals: Ti(NMe2)4 with NH3 is ten million times too slow, for no known reason, and Fe(CO)4 with H2, which changes spin, 20,000 times too fast. Its 20 activation energies are off by 7 kJ/mol (42%), which missed. In that order CCSD(T), which lacks that Ti case, is off by 6%, 16%, elevenfold, eightfold and 21%. Four more cases have no calculated rate. Nearly all the rates are of silanes and germanes, and none is of Mo, W, Ru, Rh or Ir, nor of an exchange between centres, a silylation, an addition to an oxo or a transfer of O."], "members": [{"member": "SiH2I2 + SiCl2 → SiHCl2SiHI2", "note": "Its own record has doubts.", "ωB97M-V": 72.9, "PW6B95-D3(BJ)": 50.6, "PBE0-D3(BJ)": 36.4, "r²SCAN-D4": 35.6}, {"member": "SiH2I2 + SiF2 → SiHF2SiHI2", "note": "Its own record has doubts.", "ωB97M-V": 115.0, "PW6B95-D3(BJ)": 90.8, "PBE0-D3(BJ)": 77.9, "r²SCAN-D4": 71.1}, {"member": "SiH2I2 + SiHCl → SiH2ClSiHI2", "note": "Its own record has doubts.", "ωB97M-V": 0.8, "PW6B95-D3(BJ)": -19.0, "PBE0-D3(BJ)": -30.8, "r²SCAN-D4": -33.0}], "agreement": {"margin": 4.0, "all methods": {"on_each_member's_sign": {"agree": 2, "disagree": 0, "too_close_to_tell": 1}, "on_each_pair's_order": {"agree": 3, "disagree": 0}}, "PW6B95-D3(BJ) against ωB97M-V": {"on_each_member's_sign": {"agree": 2, "disagree": 0, "too_close_to_tell": 1}, "on_each_pair's_order": {"agree": 3, "disagree": 0}, "mean_difference": -22.1, "mean_absolute_difference_as_percent_of_the_mean_size": 35.1, "mean_absolute_difference_in_changes_between_members_as_percent_of_their_mean_size": 3.9}, "PBE0-D3(BJ) against ωB97M-V": {"on_each_member's_sign": {"agree": 2, "disagree": 0, "too_close_to_tell": 1}, "on_each_pair's_order": {"agree": 3, "disagree": 0}, "mean_difference": -35.1, "mean_absolute_difference_as_percent_of_the_mean_size": 55.7, "mean_absolute_difference_in_changes_between_members_as_percent_of_their_mean_size": 4.8}, "r²SCAN-D4 against ωB97M-V": {"on_each_member's_sign": {"agree": 2, "disagree": 0, "too_close_to_tell": 1}, "on_each_pair's_order": {"agree": 3, "disagree": 0}, "mean_difference": -38.3, "mean_absolute_difference_as_percent_of_the_mean_size": 60.9, "mean_absolute_difference_in_changes_between_members_as_percent_of_their_mean_size": 8.8}}}]}